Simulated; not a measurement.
{"formula": "TiAu4Al", "space_group": "Cmmm", "property": "Bader charges", "method": {"name": "r²SCAN, with Bader's analysis of the density", "program": "our DFT code", "known_error": "In our tests on over 100 crystals, our DFT code's and VASP's mean charges of an element differed by 0.01 e in the median, and by about 0.3 e at most, in perchlorates, where our DFT code's match a calculation with all the electrons."}, "notes": ["Sites are numbered by element in the order of the structure's list, and are given only where an element's atoms differ by 0.05 e or more.", "A Bader charge is not an oxidation state: in a salt it's usually smaller, and in an alloy it also counts how the atoms share the space.", "Our own script averages the atoms' charges, and gives any maximum of the density on a bond between two like atoms of a non-metal or metalloid to those atoms.", "Electrons between the atoms, as in an electride, count as an atom's unless the density has a maximum there.", "The values leave out spin–orbit coupling."], "caution": "The crystal's structure or ground state is in some doubt; see the notes after the results.", "structure": {"cell": {"a": 4.81, "b": 8.581, "c": 4.811}, "sites": [["Ti", "2a", 0, 0, 0], ["Au", "4i", 0, 0.3375, 0], ["Au", "4j", 0, 0.1611, 0.5], ["Al", "2c", 0.5, 0, 0.5]], "relaxed_in": "r²SCAN", "starting_structure": "a guess, made by putting other elements into another crystal's structure, and relaxing or resizing it with learned potentials"}, "values": {"mean_charges_e": {"Ti": 1.6, "Au": -0.87, "Al": 1.89}, "charges_of_unlike_sites_e": {"Au1": -0.9, "Au2": -0.84}, "mean_basin_volumes_Å3": {"Ti": 9.7, "Au": 20.7, "Al": 7.0}}, "ground_state": {"method": "r²SCAN", "program": "our DFT code", "energy_above_hull_meV_per_atom": 0, "magnetic_order": "none"}, "notes_on_the_results": {"notes": ["The remaining notes are on the crystal's structure and ground state.", "Learned potentials relaxed some other structures of this formula and put them higher, and DFT didn't calculate them, so one may still be lower."]}, "run_times": {"this_property": ["Our DFT code, r²SCAN single point with Bader charges (6 atoms, 800 k-points): 25 s on 4 vCPUs (AMD EPYC)."]}}